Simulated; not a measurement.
{"material": "C2/m TaSb₂(001) on F-43m ZnSe(100)", "family": "metals on semiconductors and insulators", "design": {"substrate": "ZnSe", "film": "TaSb2", "fit": 1}, "method": "One abrupt interface between two stoichiometric slabs in vacuum, at 0 K, with the film strained to the substrate. Indices are on the axes of each space group's standard setting. Each crystal was relaxed beforehand in r²SCAN+rVV10 in VASP. The learned potential PET-MAD ranked its faces and endings, and with D3 chose the arrangement, and but for magnetic metals and some other magnets set the film's thinning and inner displacements and each slab's far face, which DFT holds as they are. r²SCAN+rVV10 in our DFT code (PAW, 480 eV, dipole correction) relaxed up to 6 Å on each side of the interface, and the same atoms of each slab alone, for up to three pairs of endings. The values are those of the pair with the highest work of separation less the cost of its two cuts, which is the potential's less what the bare slabs gain in DFT. Band edges are those of the unstrained bulk crystals in HSE06, plus any spin–orbit shift from r²SCAN in VASP, lined up by the atoms' potentials in each slab's middle, and followed to the interface along any field there.", "check_against_measurements": {"summary": "The barriers were compared with published measurements on 249 pairs, whatever face was measured and with a pair's two barriers related by its measured gap, and were 0.45 eV off for electrons and 0.53 for holes (root mean square), with the largest misses on wide gaps. Their differences between two substrates under one metal beat predicting none, though for electrons only narrowly without the gaps of over 5 eV, but those between two metals on one substrate didn't: they were 0.44 eV off against 0.38, though 70% of those measured at 0.2 eV or more had the right sign. The works were compared with those of 62 pairs, mostly from liquid drops on ceramics or glass and then raised by 28% (the median by which the solid metals' calculated surface energies exceed their liquids' measured surface tensions), and were 0.76 J/m² too high on average, most of all on nitrides, SiC and diamond, and their differences were worse than predicting none (1.04 against 0.54 J/m²). The dipole is unchecked. Where two metals' barriers were calculated to differ by 0.65 eV or more, the measured difference was typically a third of that, so a ranking of metals is the calculation's, and may not hold in real contacts. The 25 electron barriers that were calculated at 0.6 eV or less, with 1.5 eV or more for holes, were 0.5 eV too low on average. About a fifth of the library was added after this comparison: most of its magnets, ordered alloys and semimetals, every crystal of over 24 atoms, and those with Pr, Nd or a noble gas. Eleven electron barriers with those metals, seven of them Cr's, were then 0.77 eV off, or 0.43 without Cr on BN, which was 2.2 eV too low. Three more were stopped unfinished.", "properties": {"electron barrier": {"bar": "missed, with an error in a change of substrate of 0.63 eV, against a bar of 0.40 and 1.31 for predicting no change", "least_change_taken_as_resolved": "0.65 eV"}, "hole barrier": {"bar": "missed, with an error in a change of substrate of 0.80 eV, against a bar of 0.40 and 1.71 for predicting no change", "least_change_taken_as_resolved": "0.8 eV"}}, "failed": {"a barrier's change between two metals on one substrate": "an error of 0.44 eV, against a bar of 0.40 and 0.38 for predicting no change", "work of separation": "an error in a change of 1.04 J/m², against a bar of 0.45 and 0.54 for predicting no change"}}, "warnings": ["ZnSe's bare levels, and so the dipole, are those of its partly filled plane, and may be far from a real surface's.", "Nothing tests whether the two crystals would react, or whether this interface could be grown. Other faces, endings or oxygen contents can give very different values."], "caution": "Some of these results are doubtful; see the notes after them.", "substrate": {"formula": "ZnSe", "space_group": "F-43m", "lattice_lengths_A": [5.645, 5.645, 5.645], "face": "(100)", "cells_in_the_ending": 2, "outer_planes_before_relaxing": "Zn, Se₂ at 1.4 Å, Zn₂ at 2.8 Å", "hse06_gap_eV": 2.34, "r2scan_rvv10_gap_without_spin_orbit_coupling_eV": 1.87, "spin_orbit_coupling_included": true, "bare_ionisation_energy_eV": 5.85, "bare_electron_affinity_eV": 3.51}, "film": {"formula": "TaSb2", "space_group": "C2/m", "lattice_lengths_A": [10.245, 3.672, 8.328], "face": "(001)", "cells_in_the_ending": 1, "outer_planes_before_relaxing": "Ta, Sb at 0.6 Å, Sb at 2.2 Å, Ta at 2.7 Å", "note": "The lattice lengths are the unstrained crystal's, and the bare levels the strained film's.", "bare_work_function_eV": 3.91}, "fit": "5 cells of TaSb₂(001) on 6 of ZnSe(100), with [110] along [001], in 95.6 Å² and 144 atoms; the film is strained by +4.5% and −2.8% in the plane and −0.4% along its normal", "values": {"electron_barrier_eV": 0.85, "hole_barrier_eV": 1.49, "work_of_separation_J_per_m2": 1.22, "shortest_distance_across_A": 2.6, "interface_dipole_eV": -0.45}, "standard_errors": {"work_of_separation_J_per_m2": 0.13, "electron_barrier_eV": 0.07, "hole_barrier_eV": 0.07, "interface_dipole_eV": 0.77, "shortest_distance_across_A": 0.08}, "definitions": {"electron_barrier_eV": "The substrate's conduction edge less the Fermi level.", "hole_barrier_eV": "The Fermi level less the substrate's valence edge.", "work_of_separation_J_per_m2": "The energy to part the interface into two relaxed slabs, with the film still strained.", "shortest_distance_across_A": "The shortest distance between an atom of the substrate and one of the film.", "interface_dipole_eV": "How far joining raises the film's levels against the substrate's, from where a common vacuum level puts them.", "standard_errors": "Rough allowances for tied endings, a field in a slab, charge in r²SCAN's bands or a semimetal's gap on the k-mesh. They aren't statistical, and leave out the method's own error."}, "search": ["the learned potential PET-MAD, with D3's dispersion, relaxed 96 placings of 6 pairs of endings, and has a work of separation of 1.40 J/m² for this one", "ZnSe(100) is made neutral by a partly filled outer plane, and ends, before relaxing and in 2 cells of its face, in Zn, Se₂ at 1.4 Å, Zn₂ at 2.8 Å", "TaSb₂ ends, before relaxing and in one cell of its face, in Ta, Sb at 0.6 Å, Sb at 2.2 Å, Ta at 2.7 Å"], "other_endings": ["in the same DFT with ZnSe ending in Se, Zn₂ at 1.4 Å, Se₂ at 2.8 Å, which ranks 0.02 J/m² behind: electron barrier 1.00 eV, hole barrier 1.34 eV, dipole −1.99 eV and work of separation 1.49 J/m² (its joined cell's furthest atom, of Se, moved 1.78 Å; less sure, for a rearranged joined cell)", "in the same DFT with TaSb₂ ending in Sb, Ta at 2.0 Å, Sb at 2.5 Å, which ranks 0.53 J/m² behind: electron barrier 1.64 eV, hole barrier 0.70 eV, dipole −0.47 eV and work of separation 0.51 J/m² (its joined cell's furthest atom, of Sb, moved 1.56 Å; less sure, for a rearranged joined cell and a rearranged bare slab)", "another pair of endings ties with the first, in this ranking or in the potential's alone, so its values could have come first"], "bonding": "shortest distance across 2.60 Å (Ta–Zn, the film's atom first); contacts within 1.17 times their covalent radii and 0.7 Å of both atoms' shortest: Ta–Zn 5.2 per nm² at 2.60–2.78 Å, Ta–Se 7.3 per nm² at 2.62–2.87 Å, Sb–Zn 3.1 per nm² at 2.88–2.99 Å", "structure": {"cell_A": [[3.991, 3.991, 0.0], [-11.974, 11.974, 0.0], [0.0, 0.0, 46.08]], "symbols": "Zn Se Se Zn Zn Se Se Zn Zn Se Se Zn Zn Se Se Zn Zn Se Se Zn Zn Se Se Zn Zn Se Se Zn Zn Se Se Zn Zn Se Se Zn Zn Se Se Zn Zn Se Se Zn Zn Se Se Zn Zn Se Se Zn Zn Se Se Zn Zn Se Se Zn Zn Se Se Zn Zn Se Se Zn Zn Se Se Zn Zn Se Se Zn Zn Se Se Zn Zn Se Se Zn Sb Sb Ta Sb Sb Ta Sb Sb Ta Sb Sb Ta Sb Sb Ta Sb Sb Ta Sb Sb Ta Sb Sb Ta Sb Sb Ta Sb Sb Ta Sb Sb Ta Sb Sb Ta Sb Sb Ta Sb Sb Ta Sb Sb Ta Sb Sb Ta Sb Sb Ta Sb Sb Ta Sb Sb Ta Sb Sb Ta", "substrate_atoms": 84, "positions_from_the_learned_potential_A": [[1.99, 2.0, 7.05], [-0.25, 2.0, 7.18], [0.24, 5.99, 7.17], [-0.0, 7.98, 8.64], [-0.0, 3.99, 8.64], [1.99, 3.98, 10.07], [-2.0, 4.0, 10.07], [2.0, 2.0, 11.48], [2.0, 5.99, 11.48], [-0.0, 2.0, 12.89], [-0.0, 5.99, 12.89], [-3.99, 3.99, 14.3], [0.0, 3.99, 14.3], [2.0, 3.99, 15.71], [-2.0, 3.99, 15.71], [-2.0, 5.99, 17.13], [-2.0, 2.0, 17.13], [0.0, 2.0, 18.54], [0.0, 5.99, 18.54], [-0.02, 7.99, 19.94], [-0.07, 3.99, 19.9], [1.9, 4.12, 21.27], [-2.02, 4.08, 21.37], [-1.95, 5.93, 22.97], [1.84, 6.12, 22.75], [-0.1, 1.63, 23.82], [0.03, 6.26, 24.51], [0.71, 3.25, 25.23], [-2.0, 5.99, 7.05], [-4.24, 5.99, 7.18], [-3.75, 9.98, 7.17], [-4.0, 11.97, 8.64], [-4.0, 7.98, 8.64], [-2.0, 7.97, 10.07], [-5.99, 7.99, 10.07], [-2.0, 5.99, 11.48], [-2.0, 9.98, 11.48], [-3.99, 5.99, 12.89], [-3.99, 9.98, 12.89], [-7.98, 7.98, 14.3], [-3.99, 7.98, 14.3], [-2.0, 7.98, 15.71], [-5.99, 7.98, 15.71], [-5.99, 9.98, 17.13], [-5.99, 5.99, 17.13], [-3.99, 5.99, 18.54], [-3.99, 9.98, 18.54], [-7.93, 7.99, 19.96], [-3.96, 7.98, 19.93], [-1.99, 7.86, 21.39], [-5.91, 8.02, 21.39], [-5.76, 10.03, 22.83], [-5.89, 5.91, 22.62], [-4.04, 5.73, 24.24], [-3.71, 10.13, 24.19], [-4.6, 7.98, 25.12], [-5.99, 9.99, 7.05], [-8.23, 9.98, 7.18], [-7.75, 13.97, 7.17], [3.99, 3.99, 8.64], [-7.99, 11.98, 8.64], [-5.99, 11.96, 10.07], [-9.98, 11.99, 10.07], [-5.99, 9.98, 11.48], [-5.99, 13.97, 11.48], [-7.98, 9.98, 12.89], [-7.98, 13.97, 12.89], [-11.97, 11.97, 14.3], [-7.98, 11.97, 14.3], [-5.99, 11.97, 15.71], [-9.98, 11.97, 15.71], [-9.98, 13.97, 17.13], [-5.99, 13.97, 17.13], [-7.98, 9.98, 18.54], [-7.98, 13.97, 18.54], [3.97, 3.99, 19.94], [-7.95, 11.97, 19.93], [-5.96, 11.97, 21.39], [-9.94, 11.87, 21.33], [1.83, 2.04, 22.46], [-6.05, 13.9, 22.85], [-7.83, 9.75, 24.26], [-8.23, 14.25, 24.02], [-8.62, 12.09, 24.85], [-7.41, 12.89, 39.03], [-4.57, 12.32, 38.44], [-6.27, 13.47, 36.41], [-7.53, 10.84, 35.89], [-4.84, 12.19, 34.26], [-7.67, 12.75, 33.7], [-7.72, 10.73, 31.7], [-6.28, 13.47, 31.25], [-6.4, 11.41, 29.3], [-7.65, 8.73, 28.87], [-6.48, 13.27, 27.09], [-7.9, 10.65, 26.83], [-5.81, 9.7, 39.03], [-2.98, 9.12, 38.44], [-4.67, 10.27, 36.41], [-5.93, 7.64, 35.89], [-3.24, 9.0, 34.26], [-6.07, 9.56, 33.7], [-6.12, 7.53, 31.7], [-4.68, 10.27, 31.25], [-4.73, 8.24, 29.19], [-1.94, 9.77, 28.27], [-5.13, 10.1, 27.11], [-7.09, 7.99, 26.17], [-4.21, 6.5, 39.03], [-1.38, 5.93, 38.44], [-3.07, 7.08, 36.41], [-4.33, 4.45, 35.89], [-1.65, 5.8, 34.26], [-4.48, 6.37, 33.7], [-0.54, 8.33, 31.7], [-3.09, 7.08, 31.25], [-3.11, 5.07, 29.17], [-0.38, 6.46, 28.78], [-2.94, 7.06, 27.13], [-0.21, 8.19, 26.44], [-2.62, 3.31, 39.03], [0.22, 2.74, 38.44], [-1.48, 3.89, 36.41], [1.26, 5.25, 35.89], [-0.05, 2.61, 34.26], [-2.88, 3.18, 33.7], [1.06, 5.14, 31.7], [-1.49, 3.89, 31.25], [-1.46, 1.87, 29.26], [1.22, 3.23, 28.78], [-1.52, 3.82, 27.07], [1.16, 5.27, 26.76], [2.97, 4.11, 39.03], [-10.16, 11.52, 38.44], [0.12, 0.69, 36.41], [-9.12, 14.03, 35.89], [-10.43, 11.39, 34.26], [2.71, 3.97, 33.7], [-9.32, 13.92, 31.7], [0.11, 0.69, 31.25], [-7.95, 14.61, 29.26], [-9.29, 12.0, 28.82], [0.02, 0.6, 27.05], [-9.21, 13.97, 26.68]], "relaxed_positions_A": [[1.99, 2.0, 7.05], [-0.25, 2.0, 7.18], [0.24, 5.99, 7.17], [-0.0, 7.98, 8.64], [-0.0, 3.99, 8.64], [1.99, 3.98, 10.07], [-2.0, 4.0, 10.07], [2.0, 2.0, 11.48], [2.0, 5.99, 11.48], [0.0, 2.0, 12.89], [0.0, 5.99, 12.89], [-3.99, 3.99, 14.3], [0.0, 3.99, 14.3], [2.0, 3.99, 15.71], [-2.0, 3.99, 15.71], [-2.0, 5.99, 17.13], [-2.0, 2.0, 17.13], [0.0, 2.0, 18.54], [0.0, 5.99, 18.54], [-0.01, 7.99, 19.95], [-0.08, 3.98, 19.91], [1.89, 4.13, 21.26], [-2.02, 4.08, 21.39], [-1.92, 5.96, 22.99], [1.82, 6.12, 22.79], [-0.08, 1.6, 23.77], [0.02, 6.3, 24.6], [0.73, 3.14, 25.29], [-2.0, 5.99, 7.05], [-4.24, 5.99, 7.18], [-3.75, 9.98, 7.17], [-4.0, 11.97, 8.64], [-4.0, 7.98, 8.64], [-2.0, 7.97, 10.07], [-5.99, 7.99, 10.07], [-2.0, 5.99, 11.48], [-2.0, 9.98, 11.48], [-3.99, 5.99, 12.89], [-3.99, 9.98, 12.89], [-7.98, 7.98, 14.3], [-3.99, 7.98, 14.3], [-2.0, 7.98, 15.71], [-5.99, 7.98, 15.71], [-5.99, 9.98, 17.13], [-5.99, 5.99, 17.13], [-3.99, 5.99, 18.54], [-3.99, 9.98, 18.54], [-7.94, 7.99, 19.96], [-3.96, 7.97, 19.93], [-1.99, 7.85, 21.36], [-5.92, 8.0, 21.36], [-5.79, 10.01, 22.8], [-5.92, 5.9, 22.61], [-4.03, 5.76, 24.16], [-3.77, 10.09, 24.17], [-4.76, 7.92, 25.09], [-5.99, 9.99, 7.05], [-8.23, 9.98, 7.18], [-7.75, 13.97, 7.17], [3.99, 3.99, 8.64], [-7.99, 11.98, 8.64], [-5.99, 11.96, 10.07], [-9.98, 11.99, 10.07], [-5.99, 9.98, 11.48], [-5.99, 13.97, 11.48], [-7.98, 9.98, 12.89], [-7.98, 13.97, 12.89], [-11.97, 11.97, 14.3], [-7.98, 11.97, 14.3], [-5.99, 11.97, 15.71], [-9.98, 11.97, 15.71], [-9.98, 13.97, 17.13], [-5.99, 13.97, 17.13], [-7.98, 9.98, 18.54], [-7.98, 13.97, 18.54], [3.97, 4.0, 19.96], [-7.96, 11.96, 19.94], [-5.97, 11.98, 21.38], [-9.95, 11.87, 21.33], [1.89, 2.06, 22.47], [-6.09, 13.9, 22.88], [-7.83, 9.81, 24.24], [-8.23, 14.14, 24.09], [-9.21, 12.04, 24.95], [-7.36, 12.92, 39.11], [-4.53, 12.35, 38.52], [-6.22, 13.5, 36.49], [-7.48, 10.87, 35.97], [-4.79, 12.22, 34.34], [-7.62, 12.79, 33.78], [-7.67, 10.76, 31.78], [-6.23, 13.5, 31.33], [-6.36, 11.44, 29.36], [-7.58, 8.74, 28.86], [-6.42, 13.3, 27.13], [-7.84, 10.72, 26.79], [-5.76, 9.73, 39.11], [-2.93, 9.15, 38.52], [-4.62, 10.31, 36.49], [-5.88, 7.67, 35.97], [-3.2, 9.03, 34.34], [-6.03, 9.59, 33.78], [-6.08, 7.57, 31.78], [-4.64, 10.31, 31.33], [-4.68, 8.28, 29.3], [-1.83, 9.78, 28.43], [-5.1, 10.07, 27.15], [-7.23, 8.06, 26.09], [-4.17, 6.54, 39.11], [-1.33, 5.96, 38.52], [-3.03, 7.11, 36.49], [-4.29, 4.48, 35.97], [-1.6, 5.84, 34.34], [-4.43, 6.4, 33.78], [-0.49, 8.36, 31.78], [-3.04, 7.11, 31.33], [-3.04, 5.07, 29.28], [-0.32, 6.51, 28.77], [-2.99, 7.07, 27.19], [-0.18, 8.32, 26.5], [-2.57, 3.34, 39.11], [0.26, 2.77, 38.52], [-1.43, 3.92, 36.49], [1.3, 5.28, 35.97], [-0.0, 2.64, 34.34], [-2.83, 3.21, 33.78], [1.11, 5.17, 31.78], [-1.44, 3.92, 31.33], [-1.46, 1.92, 29.31], [1.27, 3.29, 28.86], [-1.51, 3.83, 27.15], [1.21, 5.21, 26.78], [3.02, 4.14, 39.11], [-10.11, 11.55, 38.52], [0.17, 0.73, 36.49], [-9.08, 14.06, 35.97], [-10.38, 11.43, 34.34], [2.76, 4.01, 33.78], [-9.27, 13.95, 31.78], [0.15, 0.73, 31.33], [-7.9, 14.64, 29.28], [-9.19, 12.03, 28.87], [0.03, 0.63, 27.11], [-9.18, 14.01, 26.79]], "largest_force_eV_per_A": 0.078}, "notes_on_the_results": {"known_limit": "The crystals have begun to react or mix, which the values include, where atoms have lost at least half of their shortest bonds to their own crystal and are bonded to the other: 1 Zn of ZnSe (from Se to Ta). Against measurements of liquid metals on crystals with a gap, this method's works of separation did worse than predicting no change. They are those of ideal, clean faces, and can be many times the measured ones, above all on diamond, SiC and nitrides. Our DFT code often warns that a k-mesh, which is shifted off Γ, lacks the crystal's symmetry. For 107 bulk crystals with that warning, the HSE06 gaps were within 0.1 eV of VASP's. Its effect on the slabs is untested.", "warnings": ["TaSb₂ has few states at its Fermi level, which its faces, strain or doping can therefore move, and it's calculated without spin–orbit coupling.", "The joined cell has rearranged, moving an atom of Zn in ZnSe by 1.4 Å and an atom of Ta in TaSb₂ by 1.4 Å, and another search could end elsewhere.", "Alone, the slab of ZnSe has rearranged, moving an atom of Zn by 1.2 Å. Its bare levels are that slab's, and the work is measured against it."]}, "run_times": ["structure search with the learned potential PET-MAD and D3 (144 atoms): 298 s on 16 vCPUs (Intel Xeon).", "r²SCAN+rVV10 potentials and edges of a bulk crystal in our DFT code (2 atoms): 5 s on 16 vCPUs (Intel Xeon).", "HSE06 band edges of a bulk crystal in our DFT code (2 atoms): 6 s on 16 vCPUs (AMD EPYC).", "r²SCAN+rVV10 relaxation of a slab in our DFT code, 7 runs (60 to 144 atoms): 74 to 2,149 s each on 16 vCPUs (AMD EPYC, Intel Xeon).", "r²SCAN+rVV10 single point of a slab in our DFT code, 5 runs (84 to 144 atoms): 182 to 558 s each on 60 vCPUs (AMD EPYC, Intel Xeon).", "r²SCAN+rVV10 single point of a slab in our DFT code, 2 runs (60 atoms): 120 to 143 s each on 16 vCPUs (AMD EPYC)."]}